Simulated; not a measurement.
{"formula": "RaZnS2", "space_group": "Cmcm", "property": "Bader charges", "method": {"name": "r²SCAN+rVV10, with Bader's analysis of the density", "program": "our DFT code", "known_error": "In our tests on over 100 crystals, our DFT code's and VASP's mean charges of an element differed by 0.01 e in the median, and by about 0.3 e at most, in perchlorates, where our DFT code's match a calculation with all the electrons."}, "notes": ["Sites are numbered by element in the order of the structure's list, and are given only where an element's atoms differ by 0.05 e or more.", "A Bader charge is not an oxidation state: in a salt it's usually smaller, and in an alloy it also counts how the atoms share the space.", "Our own script averages the atoms' charges, and gives any maximum of the density on a bond between two like atoms of a non-metal or metalloid to those atoms.", "The values leave out spin–orbit coupling.", "The remaining notes are on the crystal's structure and ground state.", "Nearly all the compounds of Ra from which the hull is built are copies of like elements' compounds, so a missing competing phase is likelier than usual.", "The gap in r²SCAN+rVV10 is typically 20 to 30% too narrow, by our tests."], "values": {"mean_charges_e": {"Ra": 1.53, "Zn": 0.93, "S": -1.23}, "charges_of_unlike_sites_e": {"S1": -1.26, "S2": -1.2}, "mean_basin_volumes_Å3": {"Ra": 29.6, "Zn": 13.3, "S": 29.8}}, "structure": {"cell": {"a": 4.074, "b": 14.231, "c": 7.075}, "sites": [["Ra", "4c", 0, 0.3735, 0.25], ["Zn", "4c", 0, 0.1074, 0.25], ["S", "4a", 0, 0, 0], ["S", "4c", 0, 0.6928, 0.25]], "relaxed_in": "r²SCAN+rVV10", "starting_structure": "a guess, made by putting other elements into another crystal's structure, with its cell estimated from like compounds, by learned potentials and a fit to DFT's volumes"}, "ground_state": {"method": "r²SCAN+rVV10", "program": "our DFT code", "energy_above_hull_meV_per_atom": 15, "magnetic_order": "none"}, "notes_on_the_results": {"notes": ["The remaining notes are on the crystal's structure and ground state.", "The crystal's relaxation began in space group Pnma with 16 atoms in the primitive cell, and ended within 0.03 Å of the higher symmetry of space group Cmcm."]}, "run_times": {"this_property": ["Our DFT code, r²SCAN+rVV10 single point with Bader charges (8 atoms, 192 k-points): 34 s on 4 vCPUs (Intel Xeon)."]}}